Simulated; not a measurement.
{"series": "Rh clusters on α-cristobalite SiO₂(101) with 4.9 single silanols per nm²", "what_changes": "the number of atoms", "about": "These values are gathered from the members' own records, and the series may have further members that aren't given here. A pair of members is compared in the methods that have both. The methods disagree on it if two put it in opposite orders, each by more than any stated margin, and it's otherwise too close to tell if one is within that margin. Signs are counted likewise. A percentage is null where the mean size is within the margin. Agreement between methods doesn't show that they're right.", "quantities": [{"quantity": "heaped less flat, for the whole cluster (positive if flat is lower), in eV", "methods_and_checks": ["Slab DFT in our DFT code, on the lowest flat and heaped clusters that a search with learned potentials and DFT found. Each semilocal method relaxed those, and any hybrid's or VASP's values are single points. A positive binding is a gain. One that breaks or much stretches a bond of the slab counts as reacted, and is used only where no other was found, or where most clusters react. A cluster is heaped if an atom sits on top of others, or stands over 1.2 Å above one and clearly further from the slab, so an upright one counts. Any other is called flat, and can be tilted, puckered or even three-dimensional. Either may be a saddle. This method missed our own marks against measurements. In r²SCAN+rVV10, dimers' binding on metals had a median error of 47% (0.09 eV; always guessing the measured median gives 34%), too strong in 6 of 14, with the right sign in 10 of 11 changes over 0.1 eV. Lone atoms' binding, nearly all on metals, had a median error of 26% (0.53 eV; always guessing the measured median gives 15%), too strong in 21 of 26, with the right sign in 48 of 62 changes over 0.1 eV. Whether the flat cluster of six is the lower gave the observed wetting in 50 of 59 pairs, and wrongly said 'wets' in 9 and 'does not wet' in 0, while guessing that metals alone are wetted gets 50. No nitride, silica or passivated face was among these. The search can miss a form's lowest cluster, and the slab, its mesh or a sheet's cell can be too small. A search of twice the effort from another seed, on 25 random pairs whose surface mostly stays intact, ended over 0.1 eV lower for 8 of 129 structures and as much higher for 1 (by at most 1.2 eV, or 11% of that one's binding against free atoms). It found 6 forms that the first hadn't, and missed 3. With a denser mesh (and a metal one layer thicker) or a wider sheet, the binding per atom of 12 clusters of four against free atoms moved by at most 0.09 eV (2%). Heaped less flat moved by at most 0.11 eV (10% of its mean size), but for one case whose new search missed the lowest heap, by 2.0 eV."], "members": [{"member": "2 atoms", "note": "A reacted structure lies 1.0 eV lower in r²SCAN+rVV10. Its own record lists doubts.", "r²SCAN+rVV10": 0.1, "rev-vdW-DF2": 0.06, "HSE06+D3(BJ)": 0.0}, {"member": "3 atoms", "note": "Its flat form's atoms differ in height by 1.6 Å, so that form isn't a level layer. A reacted structure lies 0.6 eV lower in r²SCAN+rVV10. Its own record lists doubts.", "r²SCAN+rVV10": -0.21, "PBEsol": -0.21, "rev-vdW-DF2": -0.24}, {"member": "4 atoms", "note": "A reacted structure lies 0.4 eV lower in r²SCAN+rVV10. Its own record lists doubts.", "r²SCAN+rVV10": -0.48, "PBEsol": -0.61, "rev-vdW-DF2": -0.56, "HSE06+D3(BJ)": -0.64}, {"member": "5 atoms", "note": "A reacted structure lies 1.2 eV lower in r²SCAN+rVV10. Its own record lists doubts.", "r²SCAN+rVV10": -1.03}], "agreement": {"margin": 0.05, "all methods": {"on_each_member's_sign": {"agree": 2, "disagree": 0, "too_close_to_tell": 1}, "on_each_pair's_order": {"agree": 3, "disagree": 0}}, "rev-vdW-DF2 against r²SCAN+rVV10": {"on_each_member's_sign": {"agree": 3, "disagree": 0}, "on_each_pair's_order": {"agree": 3, "disagree": 0}, "mean_difference": -0.05, "mean_absolute_difference_as_percent_of_the_mean_size": 19.0, "mean_absolute_difference_in_changes_between_members_as_percent_of_their_mean_size": 8.6}, "HSE06+D3(BJ) against r²SCAN+rVV10": {"on_each_member's_sign": {"agree": 1, "disagree": 0, "too_close_to_tell": 1}, "on_each_pair's_order": {"agree": 1, "disagree": 0}, "mean_difference": -0.13, "mean_absolute_difference_as_percent_of_the_mean_size": 44.8, "mean_absolute_difference_in_changes_between_members_as_percent_of_their_mean_size": 10.3}, "PBEsol against r²SCAN+rVV10": {"on_each_member's_sign": {"agree": 2, "disagree": 0}, "on_each_pair's_order": {"agree": 1, "disagree": 0}, "mean_difference": -0.065, "mean_absolute_difference_as_percent_of_the_mean_size": 18.8, "mean_absolute_difference_in_changes_between_members_as_percent_of_their_mean_size": 48.1}}}, {"quantity": "binding of the last atom, against a lone adatom, in eV", "methods_and_checks": ["Slab DFT in our DFT code, on the lowest flat and heaped clusters that a search with learned potentials and DFT found. Each semilocal method relaxed those, and any hybrid's or VASP's values are single points. A positive binding is a gain. One that breaks or much stretches a bond of the slab counts as reacted, and is used only where no other was found, or where most clusters react. A cluster is heaped if an atom sits on top of others, or stands over 1.2 Å above one and clearly further from the slab, so an upright one counts. Any other is called flat, and can be tilted, puckered or even three-dimensional. Either may be a saddle. This method missed our own marks against measurements. In r²SCAN+rVV10, dimers' binding on metals had a median error of 47% (0.09 eV; always guessing the measured median gives 34%), too strong in 6 of 14, with the right sign in 10 of 11 changes over 0.1 eV. Lone atoms' binding, nearly all on metals, had a median error of 26% (0.53 eV; always guessing the measured median gives 15%), too strong in 21 of 26, with the right sign in 48 of 62 changes over 0.1 eV. Whether the flat cluster of six is the lower gave the observed wetting in 50 of 59 pairs, and wrongly said 'wets' in 9 and 'does not wet' in 0, while guessing that metals alone are wetted gets 50. No nitride, silica or passivated face was among these. The search can miss a form's lowest cluster, and the slab, its mesh or a sheet's cell can be too small. A search of twice the effort from another seed, on 25 random pairs whose surface mostly stays intact, ended over 0.1 eV lower for 8 of 129 structures and as much higher for 1 (by at most 1.2 eV, or 11% of that one's binding against free atoms). It found 6 forms that the first hadn't, and missed 3. With a denser mesh (and a metal one layer thicker) or a wider sheet, the binding per atom of 12 clusters of four against free atoms moved by at most 0.09 eV (2%). Heaped less flat moved by at most 0.11 eV (10% of its mean size), but for one case whose new search missed the lowest heap, by 2.0 eV."], "members": [{"member": "2 atoms", "note": "A reacted structure lies 1.0 eV lower in r²SCAN+rVV10. Its own record lists doubts.", "r²SCAN+rVV10": 1.32, "rev-vdW-DF2": 1.62, "HSE06+D3(BJ)": 1.03}, {"member": "3 atoms", "note": "Its flat form's atoms differ in height by 1.6 Å, so that form isn't a level layer. A reacted structure lies 0.6 eV lower in r²SCAN+rVV10. Its own record lists doubts.", "r²SCAN+rVV10": 2.3, "rev-vdW-DF2": 2.56}, {"member": "4 atoms", "note": "A reacted structure lies 0.4 eV lower in r²SCAN+rVV10. Its own record lists doubts.", "r²SCAN+rVV10": 2.44, "PBEsol": 2.94, "rev-vdW-DF2": 2.79}, {"member": "5 atoms", "note": "A reacted structure lies 1.2 eV lower in r²SCAN+rVV10. Its own record lists doubts.", "r²SCAN+rVV10": 2.39, "PBEsol": 2.71, "rev-vdW-DF2": 2.68}, {"member": "6 atoms", "note": "Its own record lists doubts.", "r²SCAN+rVV10": 2.94, "PBEsol": 2.86, "rev-vdW-DF2": 2.83}], "agreement": {"margin": 0.05, "all methods": {"on_each_member's_sign": {"agree": 5, "disagree": 0}, "on_each_pair's_order": {"agree": 8, "disagree": 1, "too_close_to_tell": 1}}, "rev-vdW-DF2 against r²SCAN+rVV10": {"on_each_member's_sign": {"agree": 5, "disagree": 0}, "on_each_pair's_order": {"agree": 8, "disagree": 0, "too_close_to_tell": 2}, "mean_difference": 0.218, "mean_absolute_difference_as_percent_of_the_mean_size": 11.5, "mean_absolute_difference_in_changes_between_members_as_percent_of_their_mean_size": 28.4}, "PBEsol against r²SCAN+rVV10": {"on_each_member's_sign": {"agree": 3, "disagree": 0}, "on_each_pair's_order": {"agree": 1, "disagree": 1, "too_close_to_tell": 1}, "mean_difference": 0.247, "mean_absolute_difference_as_percent_of_the_mean_size": 11.6, "mean_absolute_difference_in_changes_between_members_as_percent_of_their_mean_size": 105.5}}}, {"quantity": "energy per atom over the bulk metal, in eV", "methods_and_checks": ["Slab DFT in our DFT code, on the lowest flat and heaped clusters that a search with learned potentials and DFT found. Each semilocal method relaxed those, and any hybrid's or VASP's values are single points. A positive binding is a gain. One that breaks or much stretches a bond of the slab counts as reacted, and is used only where no other was found, or where most clusters react. A cluster is heaped if an atom sits on top of others, or stands over 1.2 Å above one and clearly further from the slab, so an upright one counts. Any other is called flat, and can be tilted, puckered or even three-dimensional. Either may be a saddle. This method missed our own marks against measurements. In r²SCAN+rVV10, dimers' binding on metals had a median error of 47% (0.09 eV; always guessing the measured median gives 34%), too strong in 6 of 14, with the right sign in 10 of 11 changes over 0.1 eV. Lone atoms' binding, nearly all on metals, had a median error of 26% (0.53 eV; always guessing the measured median gives 15%), too strong in 21 of 26, with the right sign in 48 of 62 changes over 0.1 eV. Whether the flat cluster of six is the lower gave the observed wetting in 50 of 59 pairs, and wrongly said 'wets' in 9 and 'does not wet' in 0, while guessing that metals alone are wetted gets 50. No nitride, silica or passivated face was among these. The search can miss a form's lowest cluster, and the slab, its mesh or a sheet's cell can be too small. A search of twice the effort from another seed, on 25 random pairs whose surface mostly stays intact, ended over 0.1 eV lower for 8 of 129 structures and as much higher for 1 (by at most 1.2 eV, or 11% of that one's binding against free atoms). It found 6 forms that the first hadn't, and missed 3. With a denser mesh (and a metal one layer thicker) or a wider sheet, the binding per atom of 12 clusters of four against free atoms moved by at most 0.09 eV (2%). Heaped less flat moved by at most 0.11 eV (10% of its mean size), but for one case whose new search missed the lowest heap, by 2.0 eV."], "members": [{"member": "2 atoms", "note": "A reacted structure lies 1.0 eV lower in r²SCAN+rVV10. Its own record lists doubts.", "r²SCAN+rVV10": 3.86, "rev-vdW-DF2": 3.87}, {"member": "3 atoms", "note": "Its flat form's atoms differ in height by 1.6 Å, so that form isn't a level layer. A reacted structure lies 0.6 eV lower in r²SCAN+rVV10. Its own record lists doubts.", "r²SCAN+rVV10": 3.31, "PBEsol": 3.54, "rev-vdW-DF2": 3.29}, {"member": "4 atoms", "note": "A reacted structure lies 0.4 eV lower in r²SCAN+rVV10. Its own record lists doubts.", "r²SCAN+rVV10": 3.0, "PBEsol": 3.13, "rev-vdW-DF2": 2.94}, {"member": "5 atoms", "note": "A reacted structure lies 1.2 eV lower in r²SCAN+rVV10. Its own record lists doubts.", "r²SCAN+rVV10": 2.83, "PBEsol": 2.93, "rev-vdW-DF2": 2.75}, {"member": "6 atoms", "note": "Its own record lists doubts.", "r²SCAN+rVV10": 2.62, "PBEsol": 2.77, "rev-vdW-DF2": 2.6}], "agreement": {"margin": 0.04, "all methods": {"on_each_member's_sign": {"agree": 5, "disagree": 0}, "on_each_pair's_order": {"agree": 10, "disagree": 0}}, "rev-vdW-DF2 against r²SCAN+rVV10": {"on_each_member's_sign": {"agree": 5, "disagree": 0}, "on_each_pair's_order": {"agree": 10, "disagree": 0}, "mean_difference": -0.034, "mean_absolute_difference_as_percent_of_the_mean_size": 1.2, "mean_absolute_difference_in_changes_between_members_as_percent_of_their_mean_size": 7.4}, "PBEsol against r²SCAN+rVV10": {"on_each_member's_sign": {"agree": 4, "disagree": 0}, "on_each_pair's_order": {"agree": 6, "disagree": 0}, "mean_difference": 0.152, "mean_absolute_difference_as_percent_of_the_mean_size": 5.2, "mean_absolute_difference_in_changes_between_members_as_percent_of_their_mean_size": 18.3}}}]}